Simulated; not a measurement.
{"formula": "Nb3ReSe8", "space_group": "Cm", "property": "magnetic ground state among collinear orders", "method": {"name": "r²SCAN+rVV10", "program": "dft", "known_error": "On insulators without a U in our tests, it told rightly whether a magnet has a net moment or is an antiferromagnet in 124 of 135, missed measured ordered moments by 0.4 μB on average, and gave an order to 9 of 22 that really have none. Its competing phases and elements may have used any of our builds. Put on one zero, their energies agreed within 0.13 meV per atom in nine of ten, but about one magnetic run in fifty ended in another state."}, "notes": ["The moments are spins alone, and a site's is that within a sphere whose radius is about 0.4 of its atom's shortest bond.", "A label such as Nb1 counts that element's sites, in the structure's order.", "The values with spin–orbit coupling rest on a further run, with no atom moved and the spins started along c. All the others leave it out."], "caution": "Some of these results are doubtful; see the notes after them.", "structure": {"cell": {"a": 13.125, "b": 3.397, "c": 11.792, "beta": 98.8}, "sites": [["Nb", "2a", 0, 0, 0], ["Nb", "2a", 0.0028, 0, 0.4861], ["Nb", "2a", 0.5018, 0, 0.7445], ["Re", "2a", 0.5012, 0, 0.2453], ["Se", "2a", 0.1265, 0, 0.1869], ["Se", "2a", 0.1304, 0, 0.679], ["Se", "2a", 0.3709, 0, 0.89], ["Se", "2a", 0.3728, 0, 0.3828], ["Se", "2a", 0.63, 0, 0.9355], ["Se", "2a", 0.6321, 0, 0.4252], ["Se", "2a", 0.8734, 0, 0.6344], ["Se", "2a", 0.8744, 0, 0.1454]], "relaxed_in": "r²SCAN+rVV10", "starting_structure": "a guess, made by putting other elements into another crystal's structure, and relaxing or resizing it with learned potentials"}, "values": {"magnetic_order": "antiferromagnetic", "kind_of_order_is_decided_in_this_method": false, "net_moment_μB_per_formula_unit": 0.0, "site_moments_μB": {"Nb1": [0.18, -0.18], "Nb2": [0.33, -0.33], "Nb3": [0.18, -0.18]}, "with_spin_orbit": {"sizes_of_spin_moments_μB": {"Nb": {"from": 0.17, "to": 0.32}}}, "without_it_on_the_same_k_points": {"sizes_of_spin_moments_μB": {"Nb": {"from": 0.18, "to": 0.33}}}, "list_of_orders": [{"order": "the ground state's order (spins opposed in all of the Nb2–Nb3 pairs at 3.48 Å, all of the Nb1–Nb2 pairs at 5.74 Å, all of the Nb1–Nb1 pairs at 6.76 Å and none at 6.81 Å)", "energy_meV_per_magnetic_atom": -0.5}, {"order": "parallel spins", "energy_meV_per_magnetic_atom": 0}, {"order": "spins opposed in all of the Nb2–Nb3 pairs at 3.48 Å, none of the Nb1–Nb2 pairs at 5.74 Å, all of the Nb1–Nb1 pairs at 6.76 Å and none at 6.81 Å", "energy_meV_per_magnetic_atom": 0.2}]}, "ground_state": {"method": "r²SCAN+rVV10", "program": "dft", "energy_above_hull_meV_per_atom": 4}, "notes_on_the_results": {"notes": ["By their coarse meshes of k-points, the list's energies can be several meV off.", "The magnetic order is undecided, since the lowest states are too close to rank with confidence. One of them has a net moment of 1.7 μB per formula unit, and the values are for another. Spins are parallel out to 3.46 Å, and opposed in all of the Nb2–Nb3 pairs at 3.49 Å. The spins form (1 0 −1) layers 2.4 Å apart, two up and two down.", "This is the lowest state found from 24 collinear starts. The list's distances and energies, per Nb, are from rougher runs with fewer k-points, on the structure relaxed from parallel spins. With the two compared states relaxed and with the full k-points, this state lies 1.3 meV per Nb below parallel spins. The list leaves out further states, from +0.2 up.", "Calculated moments can open a gap as narrow as this crystal's in one that is really a metal, as r²SCAN's do in TaSe₂, though a real gap may also be wider."]}}